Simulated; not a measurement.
{"film": "amorphous InGaZnO₄", "defect": "an oxygen vacancy", "series": "Oxygen vacancies in amorphous InGaZnO₄, from site to site", "method": "Plane-wave PAW DFT in our DFT code, at the one k-point (¼, ¼, ¼) and at the film's own fixed lattice. r²SCAN found the structures, with the middle of a smooth cutoff at 330 eV in the searches and then at 540 eV. HSE06, DD-PBE0 and HISS are single points at those structures, at 510 eV. DD-PBE0 has 1/ε∞ = 0.276 of exact exchange, by the film's calculated ε∞, and HISS is a double range-separated hybrid. An even number of electrons was relaxed without spin, and then tested for a lower magnetic state in r²SCAN, but in the hybrids only at saddles with a narrow gap. \"HSE06, relaxed\" is no single point, but has each structure converged again in HSE06. At each charge DFT relaxed starting structures about the site, and for a full shell that stayed there a learned potential proposed more. The lowest form at the site was taken, which needn't be the lowest in the cell. Where hops were searched, it then settled, step by step, into any lower minimum that it reaches with its electrons kept, either over less than 0.2 eV or, if that minimum is no hop away, by a way no higher than its lowest hop. Values are for the settled form unless they say otherwise. A vacancy lies at that O site of the perfect film which is left over when all O are matched to those by the least movement, so it can move while trapped electrons stay on some of the same metals. An ionised one often settles at another site, and its main level then includes that move. Annealing, which wasn't done, would let an ionised one find lower sites and the glass close up further about it, and so raise its levels. A hop moves an O or H by over 1.5 Å to another site, or changes what an H is bonded to. It keeps any trapped electrons at every minimum and saddle on its way, and in r²SCAN has a barrier back of at least 0.15 eV. Its barrier is r²SCAN's highest saddle over the start, with no zero-point energy or correction for images. Where it has several, those within 0.1 eV of that one were tested too, and some lower ones, as where its prefactor is large. Its rate adds the waiting time over any of them that lengthens the wait by a quarter or more in some method. An untested one may still be the slowest. A rate is along that one way, and counts no time in any minimum but the start. A hop's end may fall further. A single hop may be undone, so these aren't the activation energies of diffusion. Climbing-image nudged elastic bands (NEBs) ran towards the likeliest neighbouring minima. A saddle was sought at each hump, and any that converged was relaxed down both sides, until saddles, or NEBs with no hump, joined the two ends, or a few rounds had run. The lowest hops found are given, with each sort of end in turn. Rates are from harmonic transition-state theory with quantum modes and no thermal expansion, times Skodje and Truhlar's tunnelling factor for a parabolic barrier. A prefactor is one saddle's rate divided by exp(−barrier/kT), so it includes the zero-point energy, which the barrier leaves out. Every method's rate has r²SCAN's prefactor, in which any other mode within 15 cm⁻¹ of zero counts as 15. The modes are the whole cell's, at the lower cutoff. Structures and charges are r²SCAN's. In, Ga and Zn count as bonded to O within 2.65, 2.35 and 2.5 Å, and to H within 2.45, 2.2 and 2.25. A bond to O is broken or made if it passes that by 0.15 Å on both sides. Coordinates are in Å from the O, the vacant site, the H or the middle of two H.", "film's_making": "The film is modelled by 8 cubic, periodic and stoichiometric cells of 168 atoms, with no surface and no hydrogen of their own. A learned potential cooled each from a melt, at 10 K/ps from 1,900 to 700 K, at no pressure. r²SCAN relaxed the cells to zero pressure, though a cube keeps a shear stress of about 1 GPa, and aged them: it put a vacancy (neutral, and +2) or a proton at each O, or a hydride beside each metal atom, relaxed, undid that and relaxed again, and kept any form that was over 0.04 eV lower with no O–O or metal–metal bond. A wider search can still find lower ones. A sputtered or ALD film isn't made so, and its structure may differ.", "known_errors": "At 34 sites r²SCAN's search was repeated with twice the effort and another seed. Of their 50 lowest barriers, 37 stayed within 0.05 eV. The rest moved by a median of 24%, and three several-fold, mostly as the defect began in another form. At the full cutoff and with opposite finite differences, 12 hops' r²SCAN prefactors moved by 0.08 of a decade (root mean square; 20%), but the harmonic approximation itself wasn't tested. Converged again in cells eight times as large, in r²SCAN at the lower cutoff, 61 barriers moved by 0.10 eV (root mean square; 12% of their mean), and most where the defect rearranges the film widely. Nine more had saddles whose filled level lay over r²SCAN's conduction edge or within 0.3 eV of it, and at least four of those ionised. Even with their electrons kept at the defect, the nine fell by 25% on average (17% in HSE06 at those structures), and two by over 75%. At the same structures, 31 r²SCAN barriers differed in VASP by 0.05 eV (root mean square; 6%). Against the RPA at the same structures, 36 barriers of defects with H were on average 12% lower in r²SCAN, and 7 to 8% in HSE06 and DD-PBE0, while HISS's scattered by 12%. For 24 of bare vacancies, the root mean square difference was 5% in HSE06 and DD-PBE0, 10% in r²SCAN and 14% in HISS. ", "lab_check": "We found no measured barrier or rate that is known to be this defect's, so these values are unchecked. Models of films' anneals and transistors' drift that were built on like calculations have missed their tests against measurements.", "cell": {"atoms": "In24 Ga24 Zn24 O96", "side_Å": 12.75, "film's_density_g/cm³": 5.84}, "site": "cell 6, site 149 (In3Ga), an O that was chosen at random, apart from its cell's others", "charges": [{"charge": "+2", "start": {"vacant_O_site_in_the_perfect_film": {"its_metals_(and_how_many_O_each_has)": "Ga at 2.11 Å (5 O), In at 2.11 Å (5 O), In at 2.14 Å (6 O), In at 2.19 Å (6 O)", "Bader_charge_e": -1.3, "electron's_potential_energy_over_the_mean_at_O_eV": -0.08}}, "search": "13 relaxations at neighbouring places, 39 NEBs and 54 saddles", "hops": [{"hop": "the vacancy moves", "saddles_on_the_way": 1, "film's_change": {"furthest_move": "O by 2.42 Å", "move_over_0.5_Å": "3 O, 3 Zn, 1 Ga and 1 In", "bonds_broken": "1 Ga–O and 1 Zn–O", "bonds_made": "4 In–O, 1 Ga–O and 2 Zn–O"}, "saddle": {"its_unstable_mode_moves_most": "O", "moving_O's_metals": "Zn at 1.95 Å (4 O), In at 2.03 Å (4 O), Ga at 2.35 Å (5 O), In at 2.40 Å (6 O)", "atoms_within_3.5_Å_of_the_moving_O_xyz": "O 0.00 0.00 0.00; Zn -1.62 -1.08 -0.01; In 0.69 0.62 -1.81; Ga 0.57 -1.11 1.98; In -0.80 1.25 1.89; O -1.33 -0.86 1.96; O 1.22 0.51 2.39; O -2.77 0.15 -1.01; O -0.71 0.30 -3.29; O 1.65 -2.51 1.68; O 0.86 2.71 -1.95; O 0.00 3.18 1.40; O 2.73 0.33 -2.13", "imaginary_wavenumber_cm⁻¹": 68}, "end": {"metals_about_the_emptied_site": "InGaZn"}, "end_over_the_start_eV": {"r²SCAN": -0.48, "HSE06": -0.5, "DD-PBE0": -0.53, "HISS": -0.64, "HSE06, relaxed": -0.48}, "barrier_eV": {"r²SCAN": 0.35, "HSE06": 0.31, "DD-PBE0": 0.29, "HISS": 0.22, "HSE06, relaxed": 0.33}, "barrier's_range_across_methods": {"eV": 0.13, "percent_of_their_mean": 43}, "zero-point_change_eV": 0.04, "rates": {"100 °C": {"prefactor_THz": 0.097, "log10_of_the_rate_per_second": {"r²SCAN": 6.2, "HSE06": 6.8, "DD-PBE0": 7.1, "HISS": 8.0, "HSE06, relaxed": 6.6}, "range_in_decades": 1.8}, "250 °C": {"prefactor_THz": 0.12, "log10_of_the_rate_per_second": {"r²SCAN": 7.7, "HSE06": 8.1, "DD-PBE0": 8.3, "HISS": 8.9, "HSE06, relaxed": 7.9}, "range_in_decades": 1.3}, "400 °C": {"prefactor_THz": 0.13, "log10_of_the_rate_per_second": {"r²SCAN": 8.5, "HSE06": 8.8, "DD-PBE0": 8.9, "HISS": 9.4, "HSE06, relaxed": 8.7}, "range_in_decades": 1.0}}}, {"hop": "the vacancy moves", "saddles_on_the_way": 2, "film's_change": {"furthest_move": "O by 2.10 Å", "move_over_0.5_Å": "2 O and 2 Zn", "bonds_broken": "1 In–O, 1 Ga–O and 3 Zn–O", "bonds_made": "3 In–O and 2 Zn–O"}, "saddle": {"its_unstable_mode_moves_most": "O", "moving_O's_metals": "Ga at 1.81 Å (4 O), In at 2.06 Å (4 O)", "atoms_within_3.5_Å_of_the_moving_O_xyz": "O 0.00 0.00 0.00; Ga 0.52 0.74 1.56; In 0.16 -2.05 -0.22; Ga 1.21 1.13 -2.01; O -0.62 1.16 -2.52; Zn -1.97 1.76 -1.17; O -2.25 1.69 0.97; O 2.16 -0.14 2.06; O -1.29 -2.21 -1.66; O 1.19 2.45 1.46; O 2.28 -2.12 -0.47; O 2.88 0.93 -0.88; In -3.11 -0.24 0.79; O -0.50 0.70 3.14; Zn 3.18 -0.71 0.53; O 1.60 -0.50 -2.93; Zn -0.09 -1.46 -3.06; O -3.16 0.03 -1.36", "imaginary_wavenumber_cm⁻¹": 110}, "end": {"metals_about_the_emptied_site": "InGa2"}, "end_over_the_start_eV": {"r²SCAN": -0.33, "HSE06": -0.3, "DD-PBE0": -0.3, "HISS": -0.33, "HSE06, relaxed": -0.29}, "barrier_eV": {"r²SCAN": 0.36, "HSE06": 0.31, "DD-PBE0": 0.3, "HISS": 0.23, "HSE06, relaxed": 0.32}, "barrier's_range_across_methods": {"eV": 0.13, "percent_of_their_mean": 43}, "zero-point_change_eV": 0.03, "rates": {"100 °C": {"prefactor_THz": 0.58, "log10_of_the_rate_per_second": {"r²SCAN": 6.9, "HSE06": 7.5, "DD-PBE0": 7.7, "HISS": 8.7, "HSE06, relaxed": 7.4}, "range_in_decades": 1.8}, "250 °C": {"prefactor_THz": 0.68, "log10_of_the_rate_per_second": {"r²SCAN": 8.4, "HSE06": 8.8, "DD-PBE0": 8.9, "HISS": 9.6, "HSE06, relaxed": 8.7}, "range_in_decades": 1.3}, "400 °C": {"prefactor_THz": 0.73, "log10_of_the_rate_per_second": {"r²SCAN": 9.2, "HSE06": 9.5, "DD-PBE0": 9.6, "HISS": 10.1, "HSE06, relaxed": 9.5}, "range_in_decades": 1.0}}}, {"hop": "the vacancy moves", "saddles_on_the_way": 5, "at_the_highest": "a rearrangement on the way", "film's_change": {"furthest_move": "O by 3.22 Å", "move_over_0.5_Å": "3 O, 4 Zn and 1 Ga", "bonds_broken": "1 In–O, 1 Ga–O and 4 Zn–O", "bonds_made": "6 In–O, 1 Ga–O and 3 Zn–O"}, "saddle": {"its_unstable_mode_moves_most": "O", "moving_O's_metals": "Ga at 1.91 Å (5 O), Zn at 1.92 Å (4 O), Zn at 2.33 Å (5 O), In at 2.58 Å (5 O)", "atoms_within_3.5_Å_of_the_moving_O_xyz": "O 0.00 0.00 0.00; Ga -1.41 1.23 -0.36; Zn 1.54 -0.35 -1.09; Zn 0.73 1.83 1.25; In -1.23 -1.44 -1.75; O -1.41 0.63 -2.20; O -2.05 1.01 1.61; O -0.42 2.78 -0.19; O -0.75 -1.72 2.18; O 0.78 -1.87 -2.18; O 0.37 0.89 2.97; O 1.42 1.17 -2.57; Zn 1.19 2.67 -1.31; Ga 0.52 -0.91 3.16; O 2.47 2.22 0.27; O -1.14 -3.11 -0.55", "imaginary_wavenumber_cm⁻¹": 130}, "end": {"metals_about_the_emptied_site": "GaZn2"}, "end_over_the_start_eV": {"r²SCAN": -1.6, "HSE06": -1.6, "DD-PBE0": -1.64, "HISS": -1.74, "HSE06, relaxed": -1.57}, "barrier_eV": {"r²SCAN": 0.6, "HSE06": 0.58, "DD-PBE0": 0.57, "HISS": 0.56, "HSE06, relaxed": 0.55}, "barrier's_range_across_methods": {"eV": 0.06, "percent_of_their_mean": 10}, "zero-point_change_eV": 0.02, "other_saddles_that_slow_it": [{"over_r²SCAN's_highest_eV": {"r²SCAN": -0.07, "HSE06": -0.01, "DD-PBE0": 0.01, "HISS": 0.08}, "imaginary_wavenumber_cm⁻¹": 137, "zero-point_change_eV": -0.03, "prefactor_THz": {"100 °C": 8.4, "250 °C": 7.7, "400 °C": 7.5}}], "rates": {"100 °C": {"prefactor_THz": 0.73, "log10_of_the_rate_per_second": {"r²SCAN": 3.7, "HSE06": 4.0, "DD-PBE0": 4.1, "HISS": 4.0, "HSE06, relaxed": 4.4}, "range_in_decades": 0.7}, "250 °C": {"prefactor_THz": 0.82, "log10_of_the_rate_per_second": {"r²SCAN": 6.1, "HSE06": 6.3, "DD-PBE0": 6.3, "HISS": 6.3, "HSE06, relaxed": 6.6}, "range_in_decades": 0.5}, "400 °C": {"prefactor_THz": 0.86, "log10_of_the_rate_per_second": {"r²SCAN": 7.4, "HSE06": 7.5, "DD-PBE0": 7.6, "HISS": 7.6, "HSE06, relaxed": 7.8}, "range_in_decades": 0.4}}, "notes": ["Its rates count the other saddle given too, while the barrier and the prefactor beside them are those of r²SCAN's highest alone. A height over it is from single points at both saddles, as the search left them, with spin tested only at a narrow gap. Relaxed HSE06 takes HSE06's."]}]}, {"charge": "0", "start": {"vacant_O_site_in_the_perfect_film": {"its_metals_(and_how_many_O_each_has)": "Ga at 2.11 Å (5 O), In at 2.11 Å (5 O), In at 2.14 Å (6 O), In at 2.19 Å (6 O)", "Bader_charge_e": -1.3, "electron's_potential_energy_over_the_mean_at_O_eV": -0.08}, "trapped_electrons": {"of_the_highest_filled_level": "In with 4 O has 18% (and gains 0.58 e), In with 4 O has 16% (and gains 0.50 e)", "closest_of_those_metals": "In–In at 3.07 Å, against 3.63 in the perfect film"}}, "search": "14 relaxations at neighbouring places, 12 NEBs and 15 saddles", "ionising": "It can give electrons to the conduction band. In r²SCAN the lowest such way found has its top 0.99 eV over the start. That is only an upper bound, and has no rate, since the band lies well over its true edge at this k-point. That way is lower than any hop that was found at this charge, so in r²SCAN it would probably ionise first.", "hops": [{"hop": "the vacancy moves", "saddles_on_the_way": 1, "film's_change": {"furthest_move": "O by 2.30 Å", "move_over_0.5_Å": "1 O", "bonds_broken": "2 In–O", "bonds_made": "2 In–O"}, "saddle": {"its_unstable_mode_moves_most": "O", "moving_O's_metals": "Ga at 1.81 Å (4 O), In at 2.04 Å (5 O), In at 2.57 Å (5 O)", "atoms_within_3.5_Å_of_the_moving_O_xyz": "O 0.00 0.00 0.00; Ga 0.16 1.41 -1.13; In -1.04 -1.03 1.42; In -0.09 -1.46 -2.11; O 0.97 -2.03 1.61; O 0.47 0.56 -2.72; O -1.57 2.11 -1.13; Ga 2.36 -0.87 1.55; O -2.84 0.02 0.80; O 3.02 -0.13 0.03; O 1.88 0.77 2.30; O 1.50 2.57 -0.81; Zn 2.66 1.75 0.56; In -2.29 2.13 0.86; In -2.87 -0.45 -1.53; In 0.11 1.34 3.19", "imaginary_wavenumber_cm⁻¹": 138}, "end": {"trapped_electrons": {"of_the_highest_filled_level": "In with 5 O has 18% (and gains 0.61 e), In with 5 O has 11% (and gains 0.39 e)", "closest_of_those_metals": "In–In at 2.82 Å, against 3.23 in the perfect film"}, "metals_about_the_emptied_site": "In3Ga"}, "end_over_the_start_eV": {"r²SCAN": -0.04, "HSE06": -0.06, "DD-PBE0": -0.06, "HISS": -0.11, "HSE06, relaxed": -0.06}, "barrier_eV": {"r²SCAN": 1.29, "HSE06": 1.31, "DD-PBE0": 1.32, "HISS": 1.35, "HSE06, relaxed": 1.29}, "barrier's_range_across_methods": {"eV": 0.06, "percent_of_their_mean": 5}, "zero-point_change_eV": 0.01, "rates": {"100 °C": {"prefactor_THz": 13.0, "log10_of_the_rate_per_second": {"HSE06": -4.6, "DD-PBE0": -4.8, "HISS": -5.1, "HSE06, relaxed": -4.3}, "range_in_decades": 0.8}, "250 °C": {"prefactor_THz": 14.0, "log10_of_the_rate_per_second": {"HSE06": 0.6, "DD-PBE0": 0.4, "HISS": 0.2, "HSE06, relaxed": 0.8}, "range_in_decades": 0.6}, "400 °C": {"prefactor_THz": 15.0, "log10_of_the_rate_per_second": {"HSE06": 3.4, "DD-PBE0": 3.3, "HISS": 3.1, "HSE06, relaxed": 3.6}, "range_in_decades": 0.5}}, "notes": ["At the saddle, in r²SCAN, the highest filled level lies over the conduction edge or within 0.3 eV of it, so in a larger cell the band may take its electrons."]}]}], "note_on_the_runs": "A run of rough relaxations has up to four, with the time of all and the steps of the longest.", "run_times": ["rough r²SCAN relaxations of a search, in our DFT code, 8 runs (167 atoms): 65 to 359 s each on 8 vCPUs (AMD EPYC).", "rough r²SCAN bands, with their saddles and descents, in our DFT code, 51 runs (167 atoms): 145 to 1,467 s each on 8 vCPUs (AMD EPYC, Intel Xeon).", "r²SCAN saddle search and single point, in our DFT code, 5 runs (167 atoms): 209 to 300 s each on 8 vCPUs (AMD EPYC).", "single points in HSE06, DD-PBE0, HISS, with the search for lower states, in our DFT code, 8 runs (167 atoms): 37 to 93 s each on one H200.", "HSE06 saddle search and single point, in our DFT code, 4 runs (167 atoms): 28 to 40 s each on one H200.", "r²SCAN relaxation and single point, in our DFT code, 4 runs (167 atoms): 201 to 261 s each on 8 vCPUs (AMD EPYC).", "HSE06 relaxation and single point, in our DFT code, 4 runs (167 atoms): 20 to 22 s each on one H200.", "the whole cell's rough r²SCAN force constants, by finite differences, in our DFT code, 6 runs (167 atoms): 158 to 196 s each on one H200.", "the whole cell's rough r²SCAN force constants, by finite differences, in our DFT code, 2 runs (167 atoms): 176 to 177 s each on one H100.", "single points in r²SCAN, HSE06, DD-PBE0, HISS, with the search for lower states, in our DFT code, 4 runs (167 atoms): 51 to 85 s each on one H100."]}